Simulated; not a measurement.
{"property": "segregation of a dopant, solute or vacancy to a planar fault", "host": "AlN", "host_structure": "wurtzite", "fault": "inversion domain boundary of the type IDB* on (1 0 -1 0)", "guest": "Sc on a site of Al, neutral", "series": ["Guests on sites of Al at the inversion domain boundary of the type IDB* on (1 0 -1 0) in wurtzite AlN"], "definition": "A segregation energy is that of the cell with the guest at a site, less that with it at the reference, 9.0 Å from the fault's middle. A negative one means that the fault binds the guest. The two elements change places across the boundary, and one side is shifted by c/2, so that as built no like atoms bond. The record is for this charge alone, which needn't be the stable one.", "method": "r²SCAN, with plane waves and PAW, in a fixed periodic cell of 336 sites, in which the faults lie 19 Å apart and the guest 9.3 Å from its images. The learned potential PET-MAD, which knows no charge, relaxed 24 starts, with the guest or its neighbours pushed off each site. r²SCAN relaxed every atom, from each ideal site, shaken and without symmetry. The plane waves faded out smoothly about a cutoff of 510 eV, with Gaussian smearing of 0.01 eV, and energies are taken to zero width. The k-mesh was 2×2×1, shifted off Γ. The DFT code's search for lower electronic states ran on each final structure, and included magnetic ones. HSE06 and PBEsol repeated the main sites as single points on r²SCAN's structures, at 480 and 480 eV. The structures were scaled by 1.002 for PBEsol, which brings the pure host to that functional's own volume. There is no spin–orbit coupling, and no vibration or temperature. Neighbours are listed out to 2.30 Å, or to 1.22 times the nearest one's distance if that is more.", "known_errors": "No segregation energy has been checked against a measurement. Wider or longer cells moved ten guests' energies by 0.003 eV (3%) on average, and at most by 0.019. A search with about three times the starts, and harder shakes, changed one of 32 cases drawn at random by over 0.01 eV: an interstitial H, by 0.08. None of those guests had a lone pair.", "segregation_energy_on_the_site_nearest_the_fault's_middle_eV": {"r2SCAN": -0.072, "HSE06": -0.074, "PBEsol": -0.084}, "agreement": "The methods agree on the sign. They span 0.012, or 16% of their mean size.", "sites": [{"height_ang": -0.94, "segregation_energy_eV": {"r2SCAN": -0.072, "HSE06": -0.074, "PBEsol": -0.084}, "r2SCAN": {"without_the_guest": {"neighbours_ang": "2 N at 1.874, 1 N at 1.883, 1 N at 1.921", "bader_charge_e": 2.5}, "neighbours_ang": "2 N at 2.026, 1 N at 2.036, 1 N at 2.124", "move_off_the_site_ang": 0.16, "bader_charge_e": 1.88, "gap_on_a_mesh_that_misses_the_band_edges_eV": 5.11}}, {"height_ang": -1.8, "segregation_energy_eV": {"r2SCAN": 0.045, "HSE06": 0.037, "PBEsol": 0.029}, "r2SCAN": {"without_the_guest": {"neighbours_ang": "2 N at 1.871, 1 N at 1.890, 1 N at 1.896", "bader_charge_e": 2.51}, "neighbours_ang": "2 N at 2.016, 1 N at 2.051, 1 N at 2.067", "move_off_the_site_ang": 0.05, "bader_charge_e": 1.89, "gap_on_a_mesh_that_misses_the_band_edges_eV": 5.5}}, {"height_ang": -3.61, "segregation_energy_eV": {"r2SCAN": -0.014}, "r2SCAN": {"without_the_guest": {"neighbours_ang": "2 N at 1.887, 2 N at 1.895", "bader_charge_e": 2.5}, "neighbours_ang": "2 N at 2.033, 1 N at 2.050, 1 N at 2.072", "move_off_the_site_ang": 0.07, "bader_charge_e": 1.88, "gap_on_a_mesh_that_misses_the_band_edges_eV": 5.36}}, {"height_ang": -4.5, "segregation_energy_eV": {"r2SCAN": 0.005}, "r2SCAN": {"without_the_guest": {"neighbours_ang": "3 N at 1.888, 1 N at 1.901", "bader_charge_e": 2.5}, "neighbours_ang": "2 N at 2.033, 1 N at 2.043, 1 N at 2.076", "move_off_the_site_ang": 0.06, "bader_charge_e": 1.88, "gap_on_a_mesh_that_misses_the_band_edges_eV": 5.4}}, {"height_ang": -7.19, "segregation_energy_eV": {"r2SCAN": 0.001}, "r2SCAN": {"without_the_guest": {"neighbours_ang": "3 N at 1.888, 1 N at 1.900", "bader_charge_e": 2.5}, "neighbours_ang": "2 N at 2.034, 1 N at 2.042, 1 N at 2.075", "move_off_the_site_ang": 0.06, "bader_charge_e": 1.88, "gap_on_a_mesh_that_misses_the_band_edges_eV": 5.38}}, {"height_ang": 8.98, "role": "the reference", "stands_at_eV": 0.0, "r2SCAN": {"without_the_guest": {"neighbours_ang": "3 N at 1.888, 1 N at 1.900", "bader_charge_e": 2.5}, "neighbours_ang": "2 N at 2.035, 1 N at 2.042, 1 N at 2.075", "move_off_the_site_ang": 0.06, "bader_charge_e": 1.88, "gap_on_a_mesh_that_misses_the_band_edges_eV": 5.38}}], "relaxation_volume_at_the_reference_from_the_cell's_pressure_r2SCAN_ang3": 7.2, "clean_fault_r2SCAN": {"energy_mJ_per_m2": 245, "expansion_along_the_normal_ang": 0.029, "volume_for_each_site_ang3": 10.42}, "perfect_crystal_r2SCAN": {"space_group": "P6_3mc (186)", "unstrained_cell_to_which_the_indices_refer": {"a_ang": 3.107, "b_ang": 3.107, "c_ang": 4.979, "alpha": 90.0, "beta": 90.0, "gamma": 120.0}, "bulk_modulus_at_fixed_shape_and_sites_GPa": 211, "unstrained_gap_eV": 4.91}, "structures_r2SCAN": {"about": "The atoms are those nearest the guest, in Å from it, with z along the fault's normal.", "cell_ang": [[9.321, 0.0, 0.0], [0.0, 9.958, 0.0], [0.0, 0.0, 37.73]], "at_a_height_of_-0.94_ang": ["Sc 0.000 0.000 0.000", "N -1.700 0.479 -0.993", "N 1.700 0.479 -0.993", "N 0.000 -0.097 2.034", "N 0.000 -2.124 0.016", "Al 0.000 -1.999 1.896", "N 0.000 2.813 -0.023", "Al -1.601 2.346 -0.928", "Al 1.601 2.346 -0.928", "Al 3.136 -0.167 -0.034", "Al -3.136 -0.167 -0.034", "Al -1.582 -0.170 -2.735", "Al 1.582 -0.170 -2.735", "Al -1.548 -2.669 -0.881", "Al 1.548 -2.669 -0.881", "Al 1.575 0.512 2.783", "Al -1.575 0.512 2.783"], "at_the_reference": ["Sc 0.000 0.000 0.000", "N 1.682 -0.576 0.990", "N -1.682 -0.577 0.990", "N 0.000 -0.578 -1.958", "N 0.000 2.075 0.004", "N 0.000 -2.965 0.003", "Al 0.000 -2.454 -1.837", "Al 1.587 -2.453 0.927", "Al -1.587 -2.453 0.928", "Al 3.133 0.064 0.015", "Al -3.133 0.064 0.015", "Al 0.000 2.582 -1.805", "Al 1.566 0.062 -2.737", "Al 1.562 2.584 0.912", "Al -1.567 0.062 -2.737", "Al -1.562 2.584 0.912", "Al 1.580 0.062 2.739", "Al -1.581 0.062 2.739"]}, "run_times": ["r²SCAN relaxation of the perfect crystal, in the DFT code (4 atoms): 10 s on 8 vCPUs (AMD EPYC).", "a search of a boundary's structures on the learned potential PET-MAD (56 atoms): 50 s on 16 vCPUs (AMD EPYC).", "r²SCAN relaxation of a fault, with single points of it and of the perfect crystal, in the DFT code (56 atoms): 285 s on 16 vCPUs (AMD EPYC).", "a search of a guest's sites and forms on the learned potential PET-MAD (336 atoms): 359 s on 16 vCPUs (AMD EPYC).", "r²SCAN runs of the wide cell without a guest, in the DFT code, 2 runs (336 atoms): 17 to 100 s each on 16 vCPUs (AMD EPYC).", "r²SCAN relaxation and single point of a guest at one site, in the DFT code, 6 runs (336 atoms): 277 to 762 s each on 16 vCPUs (AMD EPYC, Intel Xeon).", "HSE06 single points on r²SCAN's structures, in the DFT code (336 atoms): 1,672 s on 32 vCPUs (AMD EPYC).", "PBEsol search for the perfect crystal's volume, in the DFT code (4 atoms): 4 s on 8 vCPUs (AMD EPYC).", "PBEsol single points on r²SCAN's structures, in the DFT code, 3 runs (336 atoms): 114 to 188 s each on 16 vCPUs (AMD EPYC, Intel Xeon, Intel Xeon 6975P-C)."]}